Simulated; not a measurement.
{"formula": "Ca3Ge5", "space_group": "Cmcm", "property": "Bader charges", "method": {"name": "r²SCAN, with Bader's analysis of the density", "program": "our DFT code", "known_error": "In our tests on over 100 crystals, our DFT code's and VASP's mean charges of an element differed by 0.01 e in the median, and by about 0.3 e at most, in perchlorates, where our DFT code's match a calculation with all the electrons."}, "notes": ["Sites are numbered by element in the order of the structure's list, and are given only where an element's atoms differ by 0.05 e or more.", "A Bader charge is not an oxidation state: in a salt it's usually smaller, and in an alloy it also counts how the atoms share the space.", "Our own script averages the atoms' charges, and gives any maximum of the density on a bond between two like atoms of a non-metal or metalloid to those atoms.", "Electrons between the atoms, as in an electride, count as an atom's unless the density has a maximum there."], "structure": {"cell": {"a": 9.572, "b": 7.78, "c": 9.682}, "sites": [["Ca", "4c", 0, 0.1593, 0.25], ["Ca", "8e", 0.2974, 0, 0], ["Ge", "4c", 0, 0.5575, 0.25], ["Ge", "8f", 0, 0.1867, 0.5568], ["Ge", "8g", 0.1922, 0.7932, 0.25]], "relaxed_in": "r²SCAN", "starting_structure": "a guess, made by putting other elements into another crystal's structure, and relaxing or resizing it with learned potentials"}, "values": {"mean_charges_e": {"Ca": 1.36, "Ge": -0.82}, "charges_of_unlike_sites_e": {"Ge1": -0.71, "Ge2": -0.83, "Ge3": -0.86}, "mean_basin_volumes_Å3": {"Ca": 14.4, "Ge": 27.4}}, "ground_state": {"method": "r²SCAN", "program": "our DFT code", "energy_above_hull_meV_per_atom": 69, "magnetic_order": "none"}, "notes_on_the_results": {"notes": ["The remaining notes are on the crystal's structure and ground state.", "Another structure of this formula, one built by analogy with a form of Yb₃Ge₅, in space group P-62m, lies 14 meV per atom below the crystal."]}, "run_times": {"this_property": ["Our DFT code, r²SCAN single point with Bader charges (16 atoms, 240 k-points): 9 s on 16 vCPUs (AMD EPYC)."]}}